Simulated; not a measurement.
{"property": "structure and energy of a dislocation's core", "host": "CdTe", "host_structure": "zinc-blende", "dislocation": "Frank partial of interstitial type", "burgers_vector": "1/3⟨111⟩, 3.79 Å long", "line": "⟨110⟩", "fault_plane": "{111}", "form": "a bonding that the learned potential proposed", "series": "The Frank partial of interstitial type by host and by form, and the dislocations of CdTe.", "cell": "A periodic cell of 312 atoms, 9.3 Å long along the line, has two straight dislocations of opposite sign, joined by a ribbon of extrinsic stacking fault. Each lies 24 Å from the nearest other, and the cell was strained to cancel its mean stress, except along the line. The two cores are chemically unlike, and can carry opposite charges, which shifts each one's electrostatic potential.", "method": "Plane-wave PAW DFT, at 0 K, with no vibrations or spin–orbit coupling. Every run has a cutoff of 330 eV (the middle of its fade, and below the program's default for many elements), with the DFT code's larger frozen core for Cd and Te, and Gaussian smearing of 0.01 eV. r²SCAN relaxed the structures, at its own lattice. The values in HSE06 and a dielectric-dependent r²SCAN hybrid (13.3% exact exchange, which is 1/ε∞ in r²SCAN) are single points on those. Each supercell's energy follows the DFT code's search for lower electronic states, magnetic ones included. Forces are under 0.005 eV/Å on a 1×1×2 k-mesh that is shifted by a quarter step. The final energies and bands are on Γ-centred meshes, of 1×1×6 in r²SCAN, and 1×1×4 in HSE06 and the dielectric-dependent r²SCAN hybrid.", "search": "Classical potentials, fitted to other crystals of this sort or to this one, relaxed 7854 starts from elasticity, some after heating. DFT relaxed 3 of their low or well-known forms. The learned potential PET-MAD then relaxed 640 random leaps from the lowest, and DFT relaxed 4 of its other forms. Only neutral, stoichiometric cells of this period were tried.", "definition": "Energies are for each Å of one dislocation, as the mean of the two. The excess is over the same atoms in the perfect crystal, and depends on this cell. The core's energy is that less the array's anisotropic elastic energy and the fault's, such that a lone dipole of width d along x has 2 E_core + 2 K ln(d/b) + γd. So it depends on the choice of b as the core's radius. The excess volume is the cell's over the crystal's for the same atoms, at the crystal's length along the line. It includes the change that would cancel the relaxation's leftover stress, by linear elasticity.", "known_errors": "This kind of calculation missed its check against measurements. Only 4 of 11 HSE06 level depths were within a factor of 1.5 (median error 61%), and those of partials in CdTe, ZnSe and GaN, which charge each other in these cells, were 680–850% too deep. r²SCAN matched 9 of 11 imaged forms, no better than guessing, missing AlN's edge and GaN's mixed core. Two spacings in CdTe were 1% and 11% too wide. Energies and bond lengths are unchecked. For the lowest forms of 12 partials and Lomer dislocations, a cell with 1.8 times the atoms changed the core's energy by 0.005 eV/Å (2%) on average, and the array's HSE06 gap by 0.05 eV (5%). Split and metallic cores can change several times as much. In 19 random cases, twice as many leaps from another seed found a lower form twice, by up to 0.015 eV/Å (4%), and once missed the first search's, by 0.07 eV/Å (12%). In 58 tests of r²SCAN, PBEsol and RPBE on small cells, these settings gave forces within 0.5% of those at 600 eV with the default cores.", "excess_energy_eV_per_ang": {"r²SCAN": 0.561, "HSE06": 0.582, "dielectric-dependent r²SCAN hybrid": 0.589}, "agreement": "They span 0.028 eV/Å, or 5% of their mean size.", "in_r²SCAN": {"core_energy_eV_per_ang": 0.468, "elastic_energy_eV_per_ang": 0.086, "prefactor_K_eV_per_ang": 0.161, "fault_energy_mJ_per_m2": 9, "excess_volume_ang3_per_ang": -0.3, "crystal": {"lattice_ang": {"a": 6.558}, "stiffness_GPa": {"C11": 52, "C12": 35, "C44": 20}}}, "forms": {"starts_that_gave_no_form_of_their_own": {"5/7 ring, with every atom fourfold": "It became another, higher form."}}, "Kohn_Sham_levels": {"about": "In eV above the perfect crystal's valence edge, as the potential at the atoms farthest from the cores places it, and at the mesh's k-points. They include the shifts from the array's strain and its fault. Where has_gap is false, bands overlap or are partly filled. bands has up to four filled and four empty ones that reach into the gap (in a magnetic cell each is one spin's), each as its lowest and highest level, its filling, and at its end nearest mid-gap its shares within 2.3 bonds of the Cd core and the Te core (where an even spread gives 0.12).", "r²SCAN": {"crystal's_gap": 1.17, "highest_filled_level": 0.26, "lowest_empty_level": 1.15, "has_gap": true}, "HSE06": {"crystal's_gap": 1.52, "highest_filled_level": 0.32, "lowest_empty_level": 1.49, "has_gap": true, "bands": [[-0.1, 0.07, 1.0, 0.1, 0.13], [-0.08, 0.13, 1.0, 0.1, 0.2], [0.1, 0.19, 1.0, 0.86, 0.0], [0.2, 0.32, 1.0, 0.82, 0.0]]}, "dielectric-dependent r²SCAN hybrid": {"crystal's_gap": 1.82, "highest_filled_level": 0.3, "lowest_empty_level": 1.77, "has_gap": true}}, "structure_in_r²SCAN": {"about": "z is along the line, and y normal to {111}. The atoms nearest to a core are given as element, x, y and z in Å from its middle, and Löwdin charge in e (less the cell's mean). Atoms count as bonded within 1.2 times the crystal's bond, and like ones that share no unlike neighbour within 1.22 times their covalent radii's sum and 1.4 bonds (1.5 if both lack a neighbour). A core is named after the element of most of its oddly bonded atoms.", "cell_ang": [[24.15, -24.65, 0.0], [23.92, 24.65, -0.14], [0.0, 0.0, 9.27]], "Cd core": {"period_ang": 4.64, "in_9.27_ang_of_line": {"rings_of_3_4_5_or_7_atoms": {"5": 2, "7": 4}, "atoms_without_their_four_usual_neighbours": {"Cd bonded to 1 Cd and 2 Te": 4}}, "shortest_and_longest_bonds_ang": {"Cd–Te": [2.79, 2.97], "Cd–Cd": [2.66, 2.66]}, "least_and_greatest_bond_angle_deg": [76, 154], "least_and_greatest_Voronoi_volume_percent_over_the_crystal's": [-9.7, 6.2], "electron's_potential_energy_around_it_over_the_far_atoms'_eV": 0.01, "atoms": ["Cd 0.36 -0.79 8.80 0.69", "Cd 0.36 -0.80 4.14 0.69", "Cd 1.01 1.17 5.81 0.66", "Cd 1.03 1.16 1.22 0.67", "Te -1.80 -1.69 7.12 -1.10", "Te -1.82 -1.70 2.49 -1.10", "Cd -3.13 -0.47 0.12 1.06", "Cd -3.13 -0.47 4.76 1.06", "Te 3.60 0.58 6.98 -1.15", "Te 3.64 0.59 2.34 -1.15", "Te 2.33 -2.87 9.11 -1.14", "Te 2.34 -2.87 4.47 -1.14", "Te 0.68 3.69 7.01 -1.10", "Te 0.69 3.69 2.37 -1.10", "Te -3.17 2.49 0.07 -1.06", "Te -3.17 2.49 4.71 -1.06", "Cd -0.86 4.22 0.08 1.08", "Cd -0.86 4.23 4.71 1.08", "Cd 3.78 -2.20 6.79 1.09", "Cd 3.79 -2.20 2.14 1.09", "Cd -1.78 -4.63 7.14 1.07", "Cd -1.79 -4.64 2.50 1.07", "Cd 4.93 1.45 4.69 1.09", "Cd 4.95 1.45 0.03 1.09"]}, "Te core": {"period_ang": 9.27, "in_9.27_ang_of_line": {"rings_of_3_4_5_or_7_atoms": {"4": 1, "5": 2, "7": 1}, "atoms_without_their_four_usual_neighbours": {"Cd bonded to 3 Te": 1, "Te bonded to 1 Cd and 2 Te": 1, "Te bonded to 2 Cd and 1 Te": 1, "Te bonded to 3 Cd": 3, "Te bonded to 3 Cd and 1 Te": 1}}, "shortest_and_longest_bonds_ang": {"Cd–Te": [2.69, 3.06], "Te–Te": [2.75, 2.81]}, "least_and_greatest_bond_angle_deg": [78, 152], "least_and_greatest_Voronoi_volume_percent_over_the_crystal's": [-8.3, 20.8], "electron's_potential_energy_around_it_over_the_far_atoms'_eV": 0.01, "atoms": ["Te -0.85 0.99 4.94 -0.54", "Te -0.55 1.37 7.64 -0.06", "Cd 1.10 -1.81 2.10 0.99", "Cd -1.02 -1.87 5.08 1.04", "Te 1.97 -1.68 8.82 -0.95", "Te 2.02 -1.85 4.68 -1.05", "Te -1.69 -2.54 2.46 -1.09", "Te -1.82 -2.53 7.60 -0.98", "Te 0.29 3.34 2.24 -1.00", "Cd -3.35 1.75 8.80 1.06", "Cd -3.60 1.59 4.53 1.08", "Te 0.41 3.96 7.10 -0.61", "Cd 4.48 -0.46 9.25 1.06", "Cd 4.53 -0.36 4.63 1.07", "Te -4.49 0.78 2.01 -1.07", "Cd -0.79 4.71 4.45 1.07", "Cd 3.08 3.82 2.27 1.06", "Te -4.89 0.62 6.80 -1.09", "Cd -4.51 -2.02 2.22 1.09", "Cd 2.09 -4.53 9.16 1.06", "Cd -4.49 -2.19 6.95 1.08", "Cd 3.34 3.78 6.98 1.06", "Cd -0.75 5.03 0.30 1.06", "Te 4.40 2.60 4.59 -1.06", "Te 4.44 2.56 0.03 -1.06", "Cd 2.12 -4.71 4.63 1.07"]}}, "run_times": ["r²SCAN relaxations of a clean dipole's atoms and cell, in the DFT code, 5 runs (312 atoms): 58 to 109 s each on one H200.", "r²SCAN single point of a clean dipole, with a search for lower electronic states, in the DFT code (312 atoms): 44 s on one H200.", "HSE06 single point of a clean dipole, with a search for lower electronic states, in the DFT code (312 atoms): 71 s on one H200.", "dielectric-dependent r²SCAN hybrid single point of a clean dipole, with a search for lower electronic states, in the DFT code (312 atoms): 109 s on one H200.", "r²SCAN relaxations of the stacking fault alone, in the DFT code (14 atoms): 109 s on 8 vCPUs (AMD EPYC).", "a search for other forms of the cores, with the learned potential PET-MAD, 4 runs (312 atoms): 276 to 389 s each on 16 vCPUs (Intel Xeon).", "r²SCAN single point of the perfect supercell, with a search for lower electronic states, in the DFT code (288 atoms): 30 s on one H200.", "HSE06 single point of the perfect supercell, with a search for lower electronic states, in the DFT code (288 atoms): 41 s on one H200.", "dielectric-dependent r²SCAN hybrid single point of the perfect supercell, with a search for lower electronic states, in the DFT code (288 atoms): 60 s on one H200.", "r²SCAN relaxations of a clean dipole's atoms and cell, in the DFT code, 2 runs (312 atoms): 70 to 82 s each on one H100."]}